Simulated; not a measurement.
{"series": "Wet etching by water, helped by H₃PO₄, with 3 further water molecules: Si–OSiH₃, with OH or F on the centre", "what_changes": "the number of F groups on the centre", "about": "These values are gathered from the members' own records, and the series may have further members that aren't given here. A pair of members is compared in the methods that have both. The methods disagree on it if two put it in opposite orders, each by more than any stated margin, and it's otherwise too close to tell if one is within that margin. Signs are counted likewise. A percentage is null where the mean size is within the margin. Agreement between methods doesn't show that they're right.", "quantities": [{"quantity": "the free-energy barrier at 25 °C, in kJ/mol, as the largest rise from the separate reactants, their complex or an intermediate", "methods_and_checks": ["Each cluster is a free molecule, whose name gives the bond that breaks after a dash, or as atoms 1 and 2 of its SMILES, and one step's rate isn't a film's etch rate. The functionals' values are def2-TZVPD single points by PySCF 2.15.1, in SMD water unless another continuum is named, on B3LYP-D4's structures, which a learned potential proposed, and with B3LYP-D4's vibrations. Any CCSD(T) is Psi4 1.11's DLPNO, with MP2's correction to the basis limit and ωB97M-V's solvation. The separate reactants are the cluster alone, and the etchant with its waters, each at 1 mol/L but for water, which is pure. Every method's barrier is along the path whose top is the lowest found by ωB97M-V, though it may start from a minimum beside that path, and every method's highest free energy is on that same path, which needn't be the lowest by the other methods. These calculations missed their check against measurements. ωB97M-V's barriers are 13 kJ/mol (17%) off on average for molecules in water, and order 49 of 53 clearly different pairs rightly, but its differences are about as far off as the measured ones are large. Against films' etch rates it's 27 kJ/mol (30%) off for Si, Ge and their compounds, and 44 (54%) too low for metals' oxides. It orders only 24 of 35 clear pairs of films rightly, and wrongly makes nitride faster than silica in dilute HF, and Ge slower than Si in H₂O₂.", "Water's own path also runs in such a bath, so a barrier above water's doesn't mean that this etchant slows the step."], "members": [{"member": "Si(OH)₃–OSiH₃", "note": "Associative.", "ωB97M-V": 82.8, "PBE0-D3(BJ)": 79.6, "r²SCAN-D4": 73.4, "LC-ωPBE-D3(BJ)": 83.2, "CCSD(T)": 94.7, "ωB97M-V in C-PCM": 85.5}, {"member": "Si(OH)₂F–OSiH₃", "note": "Associative. Its record lists a doubt.", "ωB97M-V": 55.8, "PBE0-D3(BJ)": 53.8, "r²SCAN-D4": 47.9, "LC-ωPBE-D3(BJ)": 52.8, "CCSD(T)": 69.6, "ωB97M-V in C-PCM": 62.4}], "agreement": {"margin": 4.0, "all methods": {"on_each_member's_sign": {"agree": 2, "disagree": 0}, "on_each_pair's_order": {"agree": 1, "disagree": 0}}, "PBE0-D3(BJ) against ωB97M-V": {"on_each_member's_sign": {"agree": 2, "disagree": 0}, "on_each_pair's_order": {"agree": 1, "disagree": 0}, "mean_difference": -2.6, "mean_absolute_difference_as_percent_of_the_mean_size": 3.8, "mean_absolute_difference_in_changes_between_members_as_percent_of_their_mean_size": 4.4}, "r²SCAN-D4 against ωB97M-V": {"on_each_member's_sign": {"agree": 2, "disagree": 0}, "on_each_pair's_order": {"agree": 1, "disagree": 0}, "mean_difference": -8.65, "mean_absolute_difference_as_percent_of_the_mean_size": 12.5, "mean_absolute_difference_in_changes_between_members_as_percent_of_their_mean_size": 5.6}, "LC-ωPBE-D3(BJ) against ωB97M-V": {"on_each_member's_sign": {"agree": 2, "disagree": 0}, "on_each_pair's_order": {"agree": 1, "disagree": 0}, "mean_difference": -1.3, "mean_absolute_difference_as_percent_of_the_mean_size": 2.5, "mean_absolute_difference_in_changes_between_members_as_percent_of_their_mean_size": 12.6}, "CCSD(T) against ωB97M-V": {"on_each_member's_sign": {"agree": 2, "disagree": 0}, "on_each_pair's_order": {"agree": 1, "disagree": 0}, "mean_difference": 12.9, "mean_absolute_difference_as_percent_of_the_mean_size": 18.5, "mean_absolute_difference_in_changes_between_members_as_percent_of_their_mean_size": 7.0}, "ωB97M-V in C-PCM against ωB97M-V": {"on_each_member's_sign": {"agree": 2, "disagree": 0}, "on_each_pair's_order": {"agree": 1, "disagree": 0}, "mean_difference": 4.65, "mean_absolute_difference_as_percent_of_the_mean_size": 6.7, "mean_absolute_difference_in_changes_between_members_as_percent_of_their_mean_size": 14.4}}}, {"quantity": "the path's highest free energy above the separate reactants at 25 °C, in kJ/mol", "methods_and_checks": ["Each cluster is a free molecule, whose name gives the bond that breaks after a dash, or as atoms 1 and 2 of its SMILES, and one step's rate isn't a film's etch rate. The functionals' values are def2-TZVPD single points by PySCF 2.15.1, in SMD water unless another continuum is named, on B3LYP-D4's structures, which a learned potential proposed, and with B3LYP-D4's vibrations. Any CCSD(T) is Psi4 1.11's DLPNO, with MP2's correction to the basis limit and ωB97M-V's solvation. The separate reactants are the cluster alone, and the etchant with its waters, each at 1 mol/L but for water, which is pure. Every method's barrier is along the path whose top is the lowest found by ωB97M-V, though it may start from a minimum beside that path, and every method's highest free energy is on that same path, which needn't be the lowest by the other methods. These calculations missed their check against measurements. ωB97M-V's barriers are 13 kJ/mol (17%) off on average for molecules in water, and order 49 of 53 clearly different pairs rightly, but its differences are about as far off as the measured ones are large. Against films' etch rates it's 27 kJ/mol (30%) off for Si, Ge and their compounds, and 44 (54%) too low for metals' oxides. It orders only 24 of 35 clear pairs of films rightly, and wrongly makes nitride faster than silica in dilute HF, and Ge slower than Si in H₂O₂.", "Water's own path also runs in such a bath, so a barrier above water's doesn't mean that this etchant slows the step."], "members": [{"member": "Si(OH)₃–OSiH₃", "ωB97M-V": 82.8, "PBE0-D3(BJ)": 79.6, "r²SCAN-D4": 73.4, "LC-ωPBE-D3(BJ)": 83.2, "CCSD(T)": 94.7, "ωB97M-V in C-PCM": 85.5}, {"member": "Si(OH)₂F–OSiH₃", "ωB97M-V": 55.8, "PBE0-D3(BJ)": 53.8, "r²SCAN-D4": 47.9, "LC-ωPBE-D3(BJ)": 52.8, "CCSD(T)": 69.6, "ωB97M-V in C-PCM": 62.4}], "agreement": {"margin": 4.0, "all methods": {"on_each_member's_sign": {"agree": 2, "disagree": 0}, "on_each_pair's_order": {"agree": 1, "disagree": 0}}, "PBE0-D3(BJ) against ωB97M-V": {"on_each_member's_sign": {"agree": 2, "disagree": 0}, "on_each_pair's_order": {"agree": 1, "disagree": 0}, "mean_difference": -2.6, "mean_absolute_difference_as_percent_of_the_mean_size": 3.8, "mean_absolute_difference_in_changes_between_members_as_percent_of_their_mean_size": 4.4}, "r²SCAN-D4 against ωB97M-V": {"on_each_member's_sign": {"agree": 2, "disagree": 0}, "on_each_pair's_order": {"agree": 1, "disagree": 0}, "mean_difference": -8.65, "mean_absolute_difference_as_percent_of_the_mean_size": 12.5, "mean_absolute_difference_in_changes_between_members_as_percent_of_their_mean_size": 5.6}, "LC-ωPBE-D3(BJ) against ωB97M-V": {"on_each_member's_sign": {"agree": 2, "disagree": 0}, "on_each_pair's_order": {"agree": 1, "disagree": 0}, "mean_difference": -1.3, "mean_absolute_difference_as_percent_of_the_mean_size": 2.5, "mean_absolute_difference_in_changes_between_members_as_percent_of_their_mean_size": 12.6}, "CCSD(T) against ωB97M-V": {"on_each_member's_sign": {"agree": 2, "disagree": 0}, "on_each_pair's_order": {"agree": 1, "disagree": 0}, "mean_difference": 12.9, "mean_absolute_difference_as_percent_of_the_mean_size": 18.5, "mean_absolute_difference_in_changes_between_members_as_percent_of_their_mean_size": 7.0}, "ωB97M-V in C-PCM against ωB97M-V": {"on_each_member's_sign": {"agree": 2, "disagree": 0}, "on_each_pair's_order": {"agree": 1, "disagree": 0}, "mean_difference": 4.65, "mean_absolute_difference_as_percent_of_the_mean_size": 6.7, "mean_absolute_difference_in_changes_between_members_as_percent_of_their_mean_size": 14.4}}}]}